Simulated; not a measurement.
{"property": "segregation of a dopant, solute or vacancy to a planar fault", "host": "GaP", "host_structure": "zinc-blende", "fault": "antiphase boundary on (1 1 0)", "guest": "N on a site of P, neutral", "series": ["Guests on sites of P at the antiphase boundary on (1 1 0) in zinc-blende GaP"], "definition": "A segregation energy is that of the cell with the guest at a site, less that with it at the reference, 8.7 Å from the fault's middle. A negative one means that the fault binds the guest. The two elements change places across the boundary, so that as built like atoms bond, as many of each. As the clean fault relaxed, its two sides moved 0.4 Å sideways from the ideal structure's. The record is for this charge alone, which needn't be the stable one.", "method": "r²SCAN in VASP 6.6.1, with plane waves and PAW, in a fixed periodic cell of 216 sites, in which the faults lie 17 Å apart and the guest 10.9 Å from its images. The learned potential PET-MAD, which knows no charge, relaxed 20 starts, with the guest or its neighbours pushed off each site. r²SCAN relaxed every atom, from each ideal site, shaken and without symmetry. It took the PAW files P, Ga and N, and our own optimiser moved the atoms. Any Bader charges are critic2's, on VASP's grid, and any moments are within the PAW spheres. The plane waves had a cutoff of 500 eV, with Gaussian smearing of 0.01 eV, and energies are taken to zero width. The k-mesh was 2×2×1, shifted off Γ. Each final structure was run with and without spin, unless it had closed shells and a gap of over 0.4 eV, and the lower state kept. HSE06 and PBEsol repeated the main sites as single points on r²SCAN's structures, at 500 and 500 eV. The structures were scaled by 1.001 for PBEsol, which brings the pure host to that functional's own volume. HSE06 began from r²SCAN's spin, at the one k-point (¼, ¼, ¼) and with a coarser grid for the orbitals, and its energies add r²SCAN's change from those to its own mesh and grid. There is no spin–orbit coupling, and no vibration or temperature. Neighbours are listed out to 2.89 Å, or to 1.22 times the nearest one's distance if that is more. The clean fault's and the perfect crystal's values are from smaller cells, with their own meshes and cutoffs.", "known_errors": "No segregation energy has been checked against a measurement. Wider or longer cells moved ten guests' energies by 0.003 eV (3%) on average, and at most by 0.019. A search with about three times the starts, and harder shakes, changed one of 32 cases drawn at random by over 0.01 eV: an interstitial H, by 0.08. None of those guests had a lone pair. Any checks and tests that are quoted were made in another program, our DFT code, on like cells. On 33 cases in semiconductors, the two programs' segregation energies differed on average by 0.005 eV (2%) in r²SCAN and 0.004 (2%) in HSE06, and at most by 0.04 of 1.5 eV.", "doubts": ["Some of these results are doubtful; see the notes after them."], "segregation_energy_on_the_site_nearest_the_fault's_middle_eV": {"r2SCAN": 0.289, "HSE06": 0.253, "PBEsol": 0.225}, "agreement": "The methods agree on the sign. They span 0.064, or 25% of their mean size.", "lowest_site_near_the_fault": {"height_ang": -2.93, "segregation_energy_eV": {"r2SCAN": -0.214, "HSE06": -0.217, "PBEsol": -0.206}}, "sites": [{"height_ang": -0.96, "segregation_energy_eV": {"r2SCAN": 0.289, "HSE06": 0.253, "PBEsol": 0.225}, "r2SCAN": {"without_the_guest": {"neighbours_ang": "1 P at 2.210, 2 Ga at 2.398, 1 Ga at 2.406"}, "neighbours_ang": "1 P at 1.815, 1 Ga at 2.108, 2 Ga at 2.131", "move_off_the_site_ang": 0.06, "bader_charge_e": -1.5, "gap_on_a_mesh_that_misses_the_band_edges_eV": 1.39}}, {"height_ang": -2.93, "segregation_energy_eV": {"r2SCAN": -0.214, "HSE06": -0.217, "PBEsol": -0.206}, "r2SCAN": {"without_the_guest": {"neighbours_ang": "1 Ga at 2.353, 3 Ga at 2.363"}, "neighbours_ang": "1 Ga at 2.034, 3 Ga at 2.058", "move_off_the_site_ang": 0.02, "bader_charge_e": -1.4, "gap_on_a_mesh_that_misses_the_band_edges_eV": 1.6}}, {"height_ang": -4.82, "segregation_energy_eV": {"r2SCAN": 0.014}, "r2SCAN": {"without_the_guest": {"neighbours_ang": "2 Ga at 2.367, 2 Ga at 2.378"}, "neighbours_ang": "4 Ga at 2.066", "move_off_the_site_ang": 0.02, "bader_charge_e": -1.4, "gap_on_a_mesh_that_misses_the_band_edges_eV": 1.48}}, {"height_ang": -6.78, "segregation_energy_eV": {"r2SCAN": -0.111}, "r2SCAN": {"without_the_guest": {"neighbours_ang": "2 Ga at 2.360, 2 Ga at 2.367"}, "neighbours_ang": "2 Ga at 2.051, 2 Ga at 2.067", "move_off_the_site_ang": 0.0, "bader_charge_e": -1.4, "gap_on_a_mesh_that_misses_the_band_edges_eV": 1.59}}, {"height_ang": 8.7, "role": "the reference", "stands_at_eV": 0.0, "r2SCAN": {"without_the_guest": {"neighbours_ang": "2 Ga at 2.368, 2 Ga at 2.374"}, "neighbours_ang": "2 Ga at 2.062, 2 Ga at 2.068", "move_off_the_site_ang": 0.01, "bader_charge_e": -1.4, "gap_on_a_mesh_that_misses_the_band_edges_eV": 1.5}}], "relaxation_volume_at_the_reference_from_the_cell's_pressure_r2SCAN_ang3": -21.3, "clean_fault_r2SCAN": {"energy_mJ_per_m2": 569, "expansion_along_the_normal_ang": 0.016, "volume_for_each_site_ang3": 20.44}, "perfect_crystal_r2SCAN": {"space_group": "F-43m (216)", "unstrained_cell_to_which_the_indices_refer": {"a_ang": 5.466, "b_ang": 5.466, "c_ang": 5.466, "alpha": 90.0, "beta": 90.0, "gamma": 90.0}, "bulk_modulus_at_fixed_shape_and_sites_GPa": 91, "unstrained_gap_on_its_own_denser_mesh_eV": 1.9}, "structures_r2SCAN": {"about": "The atoms are those nearest the guest, in Å from it, with z along the fault's normal.", "cell_ang": [[0.0, 10.933, 0.0], [-11.596, 0.0, 0.0], [0.0, 0.0, 34.819]], "at_a_height_of_-0.96_ang": ["N 0.000 0.000 0.000", "P 0.002 0.886 1.585", "Ga -0.001 1.226 -1.714", "Ga -1.690 -1.298 0.030", "Ga 1.691 -1.298 0.030", "Ga -1.894 2.401 1.795", "Ga 1.897 2.401 1.795", "Ga 0.002 -0.409 3.681", "P 1.895 -2.642 -1.947", "P -1.898 -2.642 -1.947", "P -0.002 0.009 -3.795", "P -3.806 -0.054 -0.020", "P 3.806 -0.054 -0.020", "P 1.889 2.692 -1.943", "P -1.892 2.692 -1.944", "Ga -1.867 -2.943 1.833", "Ga 1.870 -2.944 1.833"], "at_the_reference": ["N 0.000 0.000 0.000", "Ga -0.001 -1.191 -1.683", "Ga 0.000 -1.192 1.684", "Ga -1.693 1.187 0.000", "Ga 1.693 1.186 0.000", "P -1.891 -2.666 -1.871", "P -1.891 -2.665 1.871", "P 1.891 -2.665 -1.872", "P 1.891 -2.665 1.871", "P -1.888 2.668 -1.874", "P -1.888 2.669 1.873", "P 1.888 2.668 -1.874", "P 1.888 2.669 1.873", "P -0.001 0.003 3.784", "P 0.000 0.002 -3.785", "P -3.808 0.003 0.000", "P 3.809 0.003 0.000"]}, "notes_on_the_results": {"doubts": ["The two farthest sites differ by 0.111 eV, or 38% of the largest energy near the fault, so the reference is that uncertain."]}, "run_times": ["r²SCAN relaxation of the perfect crystal, in VASP (2 atoms): 101 s on 16 vCPUs (AMD EPYC).", "a search of a boundary's structures on the learned potential PET-MAD (36 atoms): 53 s on 16 vCPUs (AMD EPYC).", "r²SCAN relaxation of a fault, with single points of it and of the perfect crystal, in VASP (36 atoms): 2,203 s on 32 vCPUs (AMD EPYC).", "a search of a guest's sites and forms on the learned potential PET-MAD (216 atoms): 71 s on 16 vCPUs (Intel Xeon).", "r²SCAN runs of the wide cell without a guest, in VASP, 2 runs (216 atoms): 774 to 2,933 s each on 32 vCPUs (AMD EPYC).", "r²SCAN relaxation and single point of a guest at one site, in VASP, 5 runs (216 atoms): 3,310 to 5,156 s each on 32 vCPUs (AMD EPYC).", "HSE06 single points on r²SCAN's structures, in VASP, 3 runs (216 atoms): 4,267 to 5,866 s each on 32 vCPUs (AMD EPYC, Intel Xeon).", "PBEsol search for the perfect crystal's volume, in VASP (2 atoms): 11 s on 16 vCPUs (AMD EPYC).", "PBEsol single points on r²SCAN's structures, in VASP, 3 runs (216 atoms): 457 to 710 s each on 32 vCPUs (AMD EPYC, Intel Xeon)."]}